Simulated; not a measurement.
{"series": "Slip in C40 TiSi2", "what_changes": "the fault or slip", "about": "These values are gathered from the members' own records, and the series may have further members that aren't given here. A pair of members is compared in the methods that have both. The methods disagree on it if two put it in opposite orders, each by more than any stated margin, and it's otherwise too close to tell if one is within that margin. Signs are counted likewise. A percentage is null where the mean size is within the margin. Agreement between methods doesn't show that they're right.", "quantities": [{"quantity": "the highest energy on the straight path, in mJ/m²", "methods_and_checks": ["r²SCAN relaxed a member in the DFT code, with plane waves and PAW, and any other functional is a single point on that structure, scaled to its own volume but for HSE06 and TASK. The energy of slip hasn't been checked against measurements."], "members": [{"member": "slip by 1/3[1 1 -2 0] on (0 0 0 1)", "r2SCAN": 1498.0, "PBEsol": 1478.0, "RPBE": 1356.0, "LDA": 1496.0}, {"member": "slip by 1/3[2 -1 -1 0] on (0 1 -1 0)", "r2SCAN": 2146.0, "PBEsol": 2320.0, "RPBE": 1999.0, "LDA": 2332.0}, {"member": "slip by [0 0 0 1] on (0 1 -1 0)", "r2SCAN": 2570.0, "PBEsol": 2768.0, "RPBE": 2385.0, "LDA": 2795.0}], "agreement": {"margin": 5.0, "all methods": {"on_each_member's_sign": {"agree": 3, "disagree": 0}, "on_each_pair's_order": {"agree": 3, "disagree": 0}}, "PBEsol against r2SCAN": {"on_each_member's_sign": {"agree": 3, "disagree": 0}, "on_each_pair's_order": {"agree": 3, "disagree": 0}, "mean_difference": 117.0, "mean_absolute_difference_as_percent_of_the_mean_size": 6.3, "mean_absolute_difference_in_changes_between_members_as_percent_of_their_mean_size": 20.3}, "RPBE against r2SCAN": {"on_each_member's_sign": {"agree": 3, "disagree": 0}, "on_each_pair's_order": {"agree": 3, "disagree": 0}, "mean_difference": -158.0, "mean_absolute_difference_as_percent_of_the_mean_size": 7.6, "mean_absolute_difference_in_changes_between_members_as_percent_of_their_mean_size": 4.0}, "LDA against r2SCAN": {"on_each_member's_sign": {"agree": 3, "disagree": 0}, "on_each_pair's_order": {"agree": 3, "disagree": 0}, "mean_difference": 136.0, "mean_absolute_difference_as_percent_of_the_mean_size": 6.6, "mean_absolute_difference_in_changes_between_members_as_percent_of_their_mean_size": 21.2}}}, {"quantity": "the highest energy on the path that relaxes sideways, in mJ/m²", "methods_and_checks": ["r²SCAN relaxed a member in the DFT code, with plane waves and PAW, and any other functional is a single point on that structure, scaled to its own volume but for HSE06 and TASK. The energy of slip hasn't been checked against measurements."], "members": [{"member": "slip by 1/3[1 1 -2 0] on (0 0 0 1)", "r2SCAN": 1327.0, "PBEsol": 1291.0, "RPBE": 1212.0, "LDA": 1307.0}, {"member": "slip by 1/3[2 -1 -1 0] on (0 1 -1 0)", "r2SCAN": 1893.0, "PBEsol": 2124.0, "RPBE": 1795.0, "LDA": 2139.0}], "agreement": {"margin": 5.0, "all methods": {"on_each_member's_sign": {"agree": 2, "disagree": 0}, "on_each_pair's_order": {"agree": 1, "disagree": 0}}, "PBEsol against r2SCAN": {"on_each_member's_sign": {"agree": 2, "disagree": 0}, "on_each_pair's_order": {"agree": 1, "disagree": 0}, "mean_difference": 97.5, "mean_absolute_difference_as_percent_of_the_mean_size": 8.3, "mean_absolute_difference_in_changes_between_members_as_percent_of_their_mean_size": 47.2}, "RPBE against r2SCAN": {"on_each_member's_sign": {"agree": 2, "disagree": 0}, "on_each_pair's_order": {"agree": 1, "disagree": 0}, "mean_difference": -106.0, "mean_absolute_difference_as_percent_of_the_mean_size": 6.6, "mean_absolute_difference_in_changes_between_members_as_percent_of_their_mean_size": 3.0}, "LDA against r2SCAN": {"on_each_member's_sign": {"agree": 2, "disagree": 0}, "on_each_pair's_order": {"agree": 1, "disagree": 0}, "mean_difference": 113.0, "mean_absolute_difference_as_percent_of_the_mean_size": 8.3, "mean_absolute_difference_in_changes_between_members_as_percent_of_their_mean_size": 47.0}}}]}